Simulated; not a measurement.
{"material": "P4/mmm TaRu(111) on R-3m Bi₂Te₃(0001)", "family": "metals on semiconductors and insulators", "design": {"substrate": "Bi2Te3", "film": "TaRu", "fit": 1}, "method": "One abrupt interface between two stoichiometric slabs in vacuum, at 0 K, with the film strained to the substrate. Indices are on the axes of each space group's standard setting. Each crystal was relaxed beforehand in r²SCAN+rVV10 in VASP. The learned potential PET-MAD ranked its faces and endings, and with D3 chose the arrangement, and but for magnetic metals and some other magnets set the film's thinning and inner displacements and each slab's far face, which DFT holds as they are. r²SCAN+rVV10 in our DFT code (PAW, 480 eV, dipole correction) relaxed up to 6 Å on each side of the interface, and the same atoms of each slab alone, for up to three pairs of endings. The values are those of the pair with the highest work of separation less the cost of its two cuts, which is the potential's less what the bare slabs gain in DFT. Band edges are those of the unstrained bulk crystals in HSE06, plus any spin–orbit shift, lined up by the atoms' potentials in each slab's middle, and followed to the interface along any field there. The spin–orbit shifts of Bi₂Te₃ are HSE06's own, on that build. They're how far the whole zone's edges move, against the mean potential, when the coupling is turned on.", "check_against_measurements": {"summary": "The barriers were compared with published measurements on 249 pairs, whatever face was measured and with a pair's two barriers related by its measured gap, and were 0.45 eV off for electrons and 0.53 for holes (root mean square), with the largest misses on wide gaps. Their differences between two substrates under one metal beat predicting none, though for electrons only narrowly without the gaps of over 5 eV, but those between two metals on one substrate didn't: they were 0.44 eV off against 0.38, though 70% of those measured at 0.2 eV or more had the right sign. The works were compared with those of 62 pairs, mostly from liquid drops on ceramics or glass and then raised by 28% (the median by which the solid metals' calculated surface energies exceed their liquids' measured surface tensions), and were 0.76 J/m² too high on average, most of all on nitrides, SiC and diamond, and their differences were worse than predicting none (1.04 against 0.54 J/m²). The dipole is unchecked. Where two metals' barriers were calculated to differ by 0.65 eV or more, the measured difference was typically a third of that, so a ranking of metals is the calculation's, and may not hold in real contacts. The 25 electron barriers that were calculated at 0.6 eV or less, with 1.5 eV or more for holes, were 0.5 eV too low on average. About a fifth of the library was added after this comparison: most of its magnets, ordered alloys and semimetals, every crystal of over 24 atoms, and those with Pr, Nd or a noble gas. Eleven electron barriers with those metals, seven of them Cr's, were then 0.77 eV off, or 0.43 without Cr on BN, which was 2.2 eV too low. Three more were stopped unfinished.", "properties": {"electron barrier": {"bar": "missed, with an error in a change of substrate of 0.63 eV, against a bar of 0.40 and 1.31 for predicting no change", "least_change_taken_as_resolved": "0.65 eV"}, "hole barrier": {"bar": "missed, with an error in a change of substrate of 0.80 eV, against a bar of 0.40 and 1.71 for predicting no change", "least_change_taken_as_resolved": "0.8 eV"}}, "failed": {"a barrier's change between two metals on one substrate": "an error of 0.44 eV, against a bar of 0.40 and 0.38 for predicting no change", "work of separation": "an error in a change of 1.04 J/m², against a bar of 0.45 and 0.54 for predicting no change"}}, "known_limit": "Against measurements of liquid metals on crystals with a gap, this method's works of separation did worse than predicting no change. They are those of ideal, clean faces, and can be many times the measured ones, above all on diamond, SiC and nitrides. Our DFT code often warns that a k-mesh, which is shifted off Γ, lacks the crystal's symmetry. For 107 bulk crystals with that warning, the HSE06 gaps were within 0.1 eV of VASP's. Its effect on the slabs is untested.", "warnings": ["Nothing tests how far the two crystals would react in time, or whether this interface could be grown. Other faces, endings or oxygen contents can give very different values."], "caution": "Some of these results are doubtful; see the notes after them.", "substrate": {"formula": "Bi2Te3", "space_group": "R-3m", "lattice_lengths_A": [4.393, 4.393, 31.582], "face": "(0001)", "cells_in_the_ending": 1, "outer_planes_before_relaxing": "Te, Bi at 1.7 Å", "on_the_relaxed_bare_face": "each element's outermost atom lies at a depth of 0.0 Å for Te and 1.7 Å for Bi", "hse06_gap_eV": 0.08, "r2scan_rvv10_gap_without_spin_orbit_coupling_eV": 0.72, "spin_orbit_coupling_included": true, "bare_ionisation_energy_eV": 5.3, "bare_electron_affinity_eV": 5.21}, "film": {"formula": "TaRu", "space_group": "P4/mmm", "lattice_lengths_A": [3.042, 3.042, 3.378], "face": "(111)", "cells_in_the_ending": 1, "outer_planes_before_relaxing": "Ru, Ta at 0.9 Å, Ru at 1.8 Å, Ta at 2.7 Å", "on_the_relaxed_bare_face": "each element's outermost atom lies at a depth of 0.0 Å for Ru and 0.6 Å for Ta", "note": "The lattice lengths are the unstrained crystal's, and the bare levels the strained film's.", "bare_work_function_eV": 4.67}, "fit": "1 cell of TaRu(111) on 1 of Bi₂Te₃(0001), with [10-1] along [1-210], in 16.7 Å² and 29 atoms; the film is strained by +2.1% and −5.0% in the plane and +1.8% along its normal", "values": {"electron_barrier_eV": null, "hole_barrier_eV": null, "work_of_separation_J_per_m2": 1.8, "shortest_distance_across_A": 2.83, "interface_dipole_eV": null}, "standard_errors": {"electron_barrier_eV": null, "hole_barrier_eV": null, "interface_dipole_eV": null}, "definitions": {"electron_barrier_eV": "The substrate's conduction edge less the Fermi level.", "hole_barrier_eV": "The Fermi level less the substrate's valence edge.", "work_of_separation_J_per_m2": "The energy to part the interface into two relaxed slabs, with the film still strained.", "shortest_distance_across_A": "The shortest distance between an atom of the substrate and one of the film.", "interface_dipole_eV": "How far joining raises the film's levels against the substrate's, from where a common vacuum level puts them.", "standard_errors": "Rough allowances for tied endings, a field in a slab, charge in r²SCAN's bands or a semimetal's gap on the k-mesh. They aren't statistical, and leave out the method's own error."}, "search": ["the learned potential PET-MAD, with D3's dispersion, relaxed 32 placings of 2 pairs of endings, and has a work of separation of 1.99 J/m² for this one", "Bi₂Te₃ ends, before relaxing and in one cell of its face, in Te, Bi at 1.7 Å", "TaRu ends, before relaxing and in one cell of its face, in Ru, Ta at 0.9 Å, Ru at 1.8 Å, Ta at 2.7 Å"], "other_endings": null, "bonding": "shortest distance across 2.83 Å (Ru–Te, the film's atom first); contacts within 1.17 times their covalent radii and 0.7 Å of both atoms' shortest: Ru–Te 12.0 per nm² at 2.83 Å, Ta–Te 6.0 per nm² at 2.87 Å", "structure": {"cell_A": [[4.393, 0.0, 0.0], [-2.197, 3.805, 0.0], [0.0, 0.0, 56.0]], "symbols": "Te Bi Te Bi Te Te Bi Te Bi Te Te Bi Te Bi Te Ta Ru Ta Ru Ta Ru Ta Ru Ta Ru Ta Ru Ta Ru", "substrate_atoms": 15, "positions_from_the_learned_potential_A": [[0.01, 0.0, 6.93], [2.2, 1.27, 8.63], [0.0, 2.54, 10.7], [0.0, 0.0, 12.73], [2.2, 1.27, 14.45], [0.0, 2.54, 17.47], [2.2, 3.8, 19.18], [2.2, 1.27, 21.22], [0.0, 2.54, 23.26], [2.2, 3.8, 24.98], [2.2, 1.27, 27.99], [-0.0, 2.54, 29.71], [2.2, 3.8, 31.86], [2.01, 1.37, 33.78], [-0.04, 2.55, 35.74], [1.12, 1.76, 49.07], [3.32, 0.49, 48.24], [-1.07, 3.03, 47.57], [1.12, 1.76, 46.48], [3.32, 0.49, 45.59], [-1.06, 3.03, 44.72], [1.15, 1.77, 43.75], [3.42, 0.55, 42.83], [-0.98, 3.08, 41.97], [1.22, 1.82, 40.97], [3.42, 0.55, 40.06], [-1.0, 3.1, 39.26], [1.2, 1.83, 38.17], [3.32, 0.61, 37.54]], "relaxed_positions_A": [[0.01, 0.0, 6.93], [2.2, 1.27, 8.63], [0.0, 2.54, 10.7], [0.0, 0.0, 12.73], [2.2, 1.27, 14.45], [0.0, 2.54, 17.47], [2.2, 3.8, 19.18], [2.2, 1.27, 21.22], [0.0, 2.54, 23.26], [2.2, 3.8, 24.98], [2.2, 1.27, 27.99], [0.0, 2.54, 29.71], [2.19, 3.81, 31.8], [1.96, 1.4, 33.81], [-0.13, 2.6, 35.72], [1.18, 1.7, 49.05], [3.37, 0.43, 48.22], [-1.02, 2.97, 47.55], [1.17, 1.7, 46.46], [3.38, 0.43, 45.57], [-1.01, 2.97, 44.69], [1.2, 1.71, 43.73], [3.47, 0.49, 42.8], [-0.92, 3.04, 41.9], [1.25, 1.81, 40.94], [3.44, 0.54, 40.02], [-0.99, 3.09, 39.23], [1.2, 1.83, 38.14], [3.25, 0.65, 37.5]], "largest_force_eV_per_A": 0.029}, "notes_on_the_results": {"warnings": ["Spin–orbit coupling may close or invert Bi₂Te₃'s gap, so its edges may be out by a few tenths of an eV.", "The Fermi level has reached r²SCAN's own conduction band, whose carriers hold it back, so the barriers are less sure. The edges are read just behind the relaxed atoms.", "The comparison with measurements had no search of the whole zone, and took every spin–orbit shift from r²SCAN, so it doesn't test how the edges of Bi₂Te₃ are found here."], "why_null": "Values of electron_barrier_eV, hole_barrier_eV, interface_dipole_eV and other_endings that aren't known to be sound are left out."}, "run_times": ["structure search with the learned potential PET-MAD and D3 (29 atoms): 68 s on 16 vCPUs (AMD EPYC).", "r²SCAN+rVV10 potentials and edges of a bulk crystal in our DFT code (5 atoms): 7 s on 16 vCPUs (AMD EPYC).", "HSE06 band edges of a bulk crystal in our DFT code (5 atoms): 10 s on 16 vCPUs (AMD EPYC).", "r²SCAN+rVV10 relaxation of a slab in our DFT code, 5 runs (14 to 29 atoms): 18 to 258 s each on 16 vCPUs (AMD EPYC, Intel Xeon).", "r²SCAN+rVV10 single point of a slab in our DFT code, 5 runs (14 to 29 atoms): 18 to 150 s each on 16 vCPUs (AMD EPYC, Intel Xeon).", "HSE06 band edges of Bi₂Te₃, at listed points and over the zone, in our DFT code (5 atoms): 14 s on 16 vCPUs (AMD EPYC).", "HSE06 band edges of Bi₂Te₃ over the zone, without and with spin–orbit coupling, each started from r²SCAN, in our DFT code (5 atoms): 174 s on 16 vCPUs (Intel Xeon)."]}